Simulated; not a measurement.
{"series": "Ordered monolayers: O–H* + R–Si(OH)₃ → O–Si(OH)₂R* + H₂O; α-quartz SiO₂(0001) with 9.7 geminal silanols per nm²; 4.87 molecules per nm²", "what_changes": "the tail", "about": "These values are gathered from the members' own records, and the series may have further members that aren't given here. A pair of members is compared in the methods that have both. The methods disagree on it if two put it in opposite orders, each by more than any stated margin, and it's otherwise too close to tell if one is within that margin. Signs are counted likewise. A percentage is null where the mean size is within the margin. Agreement between methods doesn't show that they're right.", "quantities": [{"quantity": "the energy of the equation, per molecule, in eV", "methods_and_checks": ["Plane-wave PAW DFT in VASP 6.6.1, at 0 K with no vibrations. rev-vdW-DF2 relaxed the structures, and r²SCAN+rVV10, optB88-vdW and BEEF-vdW are single points on those. These calculations missed our marks against measured monolayers, as their changes of work function are off by 69 to 87%, mostly too negative, and their energies are unchecked. A second, harder search of 55 random layers found a packing over 0.1 eV lower for 3 of them, by up to 0.3 eV (16%). It moved their changes of work function, which depend strongly on the packing, by about 0.14 eV (12%) on average, and by up to 1.6 eV."], "members": [{"member": "R = ethyl", "rev-vdW-DF2": -0.53, "r²SCAN+rVV10": -0.63, "optB88-vdW": -0.72, "BEEF-vdW": -0.25}, {"member": "R = butyl", "note": "One of the face's O has moved by 0.9 Å under the layer, and the values include that change of the face.", "rev-vdW-DF2": -0.72, "r²SCAN+rVV10": -0.81, "optB88-vdW": -0.97, "BEEF-vdW": -0.42}, {"member": "R = phenyl", "note": "One of the face's O has moved by 1.0 Å under the layer, and the values include that change of the face.", "rev-vdW-DF2": -0.75, "r²SCAN+rVV10": -0.88, "optB88-vdW": -1.01, "BEEF-vdW": -0.23}, {"member": "R = benzyl", "note": "One of the face's O has moved by 0.9 Å under the layer, and the values include that change of the face.", "rev-vdW-DF2": -0.69, "r²SCAN+rVV10": -0.79, "optB88-vdW": -0.99, "BEEF-vdW": -0.22}, {"member": "R = octyl", "note": "One of the face's O has moved by 1.0 Å under the layer, and the values include that change of the face.", "rev-vdW-DF2": -1.06, "r²SCAN+rVV10": -1.2, "optB88-vdW": -1.47}, {"member": "R = 11-aminoundecyl", "note": "One of the face's O has moved by 0.9 Å under the layer, and the values include that change of the face.", "rev-vdW-DF2": -1.36, "r²SCAN+rVV10": -1.51, "optB88-vdW": -1.9, "BEEF-vdW": -0.73}, {"member": "R = 11-hydroxyundecyl", "note": "One of the face's O has moved by 0.9 Å under the layer, and the values include that change of the face.", "rev-vdW-DF2": -1.29, "r²SCAN+rVV10": -1.43, "optB88-vdW": -1.83, "BEEF-vdW": -0.66}, {"member": "R = undec-10-enyl", "note": "One of the face's O has moved by 0.9 Å under the layer, and the values include that change of the face.", "rev-vdW-DF2": -1.21, "r²SCAN+rVV10": -1.33, "optB88-vdW": -1.71, "BEEF-vdW": -0.66}, {"member": "R = undecyl", "note": "One of the face's O has moved by 1.0 Å under the layer, and the values include that change of the face.", "rev-vdW-DF2": -1.31, "r²SCAN+rVV10": -1.46, "optB88-vdW": -1.83, "BEEF-vdW": -0.67}, {"member": "R = 12,12,12-trifluorododecyl", "note": "One of the face's O has moved by 0.9 Å under the layer, and the values include that change of the face.", "rev-vdW-DF2": -1.34, "r²SCAN+rVV10": -1.5, "optB88-vdW": -1.92, "BEEF-vdW": -0.76}, {"member": "R = biphenyl-4-yl", "note": "One of the face's O has moved by 1.0 Å under the layer, and the values include that change of the face.", "rev-vdW-DF2": -0.83, "r²SCAN+rVV10": -0.99, "optB88-vdW": -1.24, "BEEF-vdW": -0.13}, {"member": "R = dodecyl", "note": "One of the face's O has moved by 1.0 Å under the layer, and the values include that change of the face.", "rev-vdW-DF2": -1.39, "r²SCAN+rVV10": -1.55, "optB88-vdW": -1.94, "BEEF-vdW": -0.71}]}, {"quantity": "the change of work function, in eV", "methods_and_checks": ["Plane-wave PAW DFT in VASP 6.6.1, at 0 K with no vibrations. rev-vdW-DF2 relaxed the structures, and r²SCAN+rVV10, optB88-vdW and BEEF-vdW are single points on those. These calculations missed our marks against measured monolayers, as their changes of work function are off by 69 to 87%, mostly too negative, and their energies are unchecked. A second, harder search of 55 random layers found a packing over 0.1 eV lower for 3 of them, by up to 0.3 eV (16%). It moved their changes of work function, which depend strongly on the packing, by about 0.14 eV (12%) on average, and by up to 1.6 eV."], "members": [{"member": "R = ethyl", "rev-vdW-DF2": -0.98, "r²SCAN+rVV10": -0.97, "optB88-vdW": -0.98, "BEEF-vdW": -0.97}, {"member": "R = butyl", "note": "One of the face's O has moved by 0.9 Å under the layer, and the values include that change of the face.", "rev-vdW-DF2": -1.43, "r²SCAN+rVV10": -1.42, "optB88-vdW": -1.43, "BEEF-vdW": -1.42}, {"member": "R = phenyl", "note": "One of the face's O has moved by 1.0 Å under the layer, and the values include that change of the face.", "rev-vdW-DF2": -1.84, "r²SCAN+rVV10": -1.86, "optB88-vdW": -1.85, "BEEF-vdW": -1.85}, {"member": "R = benzyl", "note": "One of the face's O has moved by 0.9 Å under the layer, and the values include that change of the face.", "rev-vdW-DF2": -0.39, "r²SCAN+rVV10": -0.36, "optB88-vdW": -0.39, "BEEF-vdW": -0.4}, {"member": "R = octyl", "note": "One of the face's O has moved by 1.0 Å under the layer, and the values include that change of the face.", "rev-vdW-DF2": -1.58, "r²SCAN+rVV10": -1.58}, {"member": "R = 11-aminoundecyl", "note": "One of the face's O has moved by 0.9 Å under the layer, and the values include that change of the face.", "rev-vdW-DF2": -1.99, "r²SCAN+rVV10": -2.01, "optB88-vdW": -1.99, "BEEF-vdW": -1.97}, {"member": "R = 11-hydroxyundecyl", "note": "One of the face's O has moved by 0.9 Å under the layer, and the values include that change of the face.", "rev-vdW-DF2": -0.92, "r²SCAN+rVV10": -0.92, "optB88-vdW": -0.91, "BEEF-vdW": -0.9}, {"member": "R = undec-10-enyl", "note": "One of the face's O has moved by 0.9 Å under the layer, and the values include that change of the face.", "rev-vdW-DF2": -1.02, "r²SCAN+rVV10": -1.0, "optB88-vdW": -1.02, "BEEF-vdW": -1.02}, {"member": "R = undecyl", "note": "One of the face's O has moved by 1.0 Å under the layer, and the values include that change of the face.", "rev-vdW-DF2": -1.49, "r²SCAN+rVV10": -1.48, "optB88-vdW": -1.49, "BEEF-vdW": -1.49}, {"member": "R = 12,12,12-trifluorododecyl", "note": "One of the face's O has moved by 0.9 Å under the layer, and the values include that change of the face.", "rev-vdW-DF2": 0.38, "r²SCAN+rVV10": 0.4, "optB88-vdW": 0.38, "BEEF-vdW": 0.4}, {"member": "R = biphenyl-4-yl", "note": "One of the face's O has moved by 1.0 Å under the layer, and the values include that change of the face.", "rev-vdW-DF2": -1.69, "r²SCAN+rVV10": -1.7, "optB88-vdW": -1.7, "BEEF-vdW": -1.69}, {"member": "R = dodecyl", "note": "One of the face's O has moved by 1.0 Å under the layer, and the values include that change of the face.", "rev-vdW-DF2": -1.52, "r²SCAN+rVV10": -1.51, "optB88-vdW": -1.52, "BEEF-vdW": -1.53}]}]}